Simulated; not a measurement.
{"property": "nucleation of a metal on a surface: a small cluster, flat against heaped", "metal": "Ti", "atoms": 3, "substrate": "bare WC(0001), ending in W", "series": ["Ti clusters on bare WC(0001), ending in W, by the number of atoms", "Clusters of 3 atoms on bare WC(0001), ending in W, by the metal", "Clusters of 3 Ti atoms, by the substrate"], "slab": "The slab was cut from the bulk crystal, with 7 atomic layers, and W outermost on both sides. The lowest 3 are held at the bulk's places. Its cell has 84 atoms.", "method": "Plane-wave PAW DFT, with a dipole correction, a 3×3 k-mesh and 0.15 eV of Gaussian smearing, from which the energies are extrapolated to none. r²SCAN+rVV10 (cutoff 450 eV) chose the structures. RPBE (420 eV) and PBEsol (420 eV) relaxed those again wherever they give a value, with no wider search. All are on r²SCAN+rVV10's lattice. In the DFT code each final energy had a search for lower electronic states with collinear spins, which doesn't try every magnetic order. There is no spin–orbit, zero-point or thermal term, and no vibrations were calculated. The free atom is in each method's lowest state, which needn't be the real atom's.", "search": "The learned potentials PET-MAD-S v1.6.0 and PET-OMat-S v1.0.0 (with D3) and a third one relaxed 370 random, grown and altered starts, and any that split or came within 4.3 Å of its periodic image was dropped. r²SCAN+rVV10 at 450 eV on a 2×2 k-mesh shifted off Γ began to relax 8 of their low structures, and went on with 4, of which 1 had the full settings. A potential also chose some of the relaxations' steps, but every structure here ends on DFT's own forces (at most 0.06 eV/Å, or 0.08 in the other relaxed methods).", "definitions": "A cluster is heaped if an atom sits on top of others, or stands over 1.2 Å above one and clearly further from the slab, so an upright one counts. Any other is called flat, and can be tilted, puckered or even three-dimensional. Either may be a saddle. One under which a bond of the slab has parted counts apart, as reacted. Reactions, alloying and defects weren't searched for. But for their difference, the energies are of the lower of flat and heaped, and a positive binding is a gain.", "known_errors": "This method missed our own marks against measurements. In r²SCAN+rVV10, dimers' binding on metals had a median error of 47% (0.09 eV; always guessing the measured median gives 34%), too strong in 6 of 14, with the right sign in 10 of 11 changes over 0.1 eV. Lone atoms' binding, nearly all on metals, had a median error of 26% (0.53 eV; always guessing the measured median gives 15%), too strong in 21 of 26, with the right sign in 48 of 62 changes over 0.1 eV. Whether the flat cluster of six is the lower gave the observed wetting in 50 of 59 pairs, and wrongly said 'wets' in 9 and 'does not wet' in 0, while guessing that metals alone are wetted gets 50. No nitride, silica or passivated face was among these. A search of twice the effort from another seed, on 25 random pairs of this sort, ended over 0.1 eV lower for 8 of 129 structures and as much higher for 1 (by at most 1.2 eV, or 11% of that one's binding against free atoms). It found 6 forms that the first hadn't, and missed 3. With a denser mesh (and a metal one layer thicker) or a wider sheet, the binding per atom of 12 clusters of four against free atoms moved by at most 0.09 eV (2%). Heaped less flat moved by at most 0.11 eV (10% of its mean size), but for one case whose new search missed the lowest heap, by 2.0 eV.", "energies_eV": {"binding per atom, against lone adatoms": {"r²SCAN+rVV10": 0.06, "RPBE": 0.31, "PBEsol": 0.4}, "binding of the last atom, against a lone adatom": {"r²SCAN+rVV10": 0.2, "RPBE": 0.77, "PBEsol": 1.0}, "energy per atom over the bulk metal": {"r²SCAN+rVV10": 0.12, "RPBE": 0.22, "PBEsol": 0.25}, "binding per atom, against free atoms": {"r²SCAN+rVV10": 4.75, "RPBE": 4.59, "PBEsol": 5.57}}, "agreement_on_the_sign": {"binding per atom, against lone adatoms": "all 3 methods agree"}, "forms_not_found": {"heaped": "The potentials' search gave no heaped structure, so DFT tried none."}, "structures_in_r²SCAN+rVV10": {"surface_cell_ang": [[10.07, 0.0], [-5.04, 8.72]], "flat": {"shape": "planar", "raised_atoms": 0, "distances_between_neighbours_ang": [2.98, 2.98, 2.98], "each_atom's_nearest_in_the_slab_ang": ["W 2.68, W 2.68, W 2.70", "W 2.68, W 2.68, W 2.70", "W 2.68, W 2.68, W 2.70"], "heights_over_the_clean_slab's_highest_atom_but_H_ang": [2.12, 2.12, 2.12], "largest_move_of_a_slab_atom_but_H_ang": 0.05, "bader_charge_e": 1.97, "atoms'_Hirshfeld_moments_muB": [0.5, 0.5, 0.5], "moment_of_the_cell_muB": 2.2, "work_function_eV": 3.13, "binding_within_the_cluster_lifted_off_and_frozen_eV": 2.89, "binding_of_that_frozen_cluster_to_the_slab_eV": 11.36, "distance_to_its_periodic_image_ang": 7.6, "atoms_from_its_middle_ang": ["Ti 0.86 1.49 0.00", "Ti 0.86 -1.49 0.00", "Ti -1.72 0.00 0.00"], "nearest_slab_atoms_ang": ["W 1.68 0.00 -2.07", "W -0.84 1.46 -2.07", "W -0.84 -1.46 -2.07", "W 1.69 2.94 -2.12", "W 1.69 -2.94 -2.12", "W -3.39 0.00 -2.12"]}}, "lone_adatom": {"binding_against_the_free_atom_eV": {"r²SCAN+rVV10": 4.69, "RPBE": 4.28, "PBEsol": 5.17}, "in_r²SCAN+rVV10": {"each_atom's_nearest_in_the_slab_ang": ["W 2.67, W 2.67, W 2.67"], "heights_over_the_clean_slab's_highest_atom_but_H_ang": [2.05], "largest_move_of_a_slab_atom_but_H_ang": 0.03, "bader_charge_e": 0.73, "atoms'_Hirshfeld_moments_muB": [1.6], "moment_of_the_cell_muB": 2.0, "work_function_eV": 3.61}}, "free_atom's_unpaired_electrons": {"r²SCAN+rVV10": 4.0, "RPBE": 3.7, "PBEsol": 4.0}, "bulk_metal_cohesive_energy_eV": {"r²SCAN+rVV10": 4.87, "RPBE": 4.81, "PBEsol": 5.82}, "clean_slab_in_r²SCAN+rVV10": {"work_function_eV": 5.18}, "other_runs": "Those of the lone adatom, the clean slab and the other references are in this pair's record of two atoms, and each smaller cluster's in its own.", "run_times": ["relaxations with a learned potential, and not DFT, 3 runs (87 atoms): 1 to 8 s each on one shared H100.", "search for a cluster's structures on the learned potential PET-MAD-S v1.6.0 (87 atoms): 515 s on 8 vCPUs (AMD EPYC).", "search for a cluster's structures on the learned potential PET-OMat-S v1.0.0 (87 atoms): 455 s on 8 vCPUs (AMD EPYC).", "r²SCAN+rVV10 points of a first look at a cluster, in the DFT code, 5 runs (87 atoms): 257 to 530 s each on 8 vCPUs (AMD EPYC 9755, Intel Xeon).", "r²SCAN+rVV10 points of a first look at a cluster (first steps chosen on PET-MAD-S v1.6.0, corrected to them), in the DFT code, 3 runs (87 atoms): 349 to 964 s each on 8 vCPUs (AMD EPYC 9755, Intel Xeon).", "r²SCAN+rVV10 points that relax a cluster (first steps chosen on PET-MAD-S v1.6.0, corrected to them), in the DFT code (87 atoms): 1,174 s on 8 vCPUs (Intel Xeon).", "r²SCAN+rVV10 points that relax a cluster, with the search for lower states, in the DFT code (87 atoms): 931 s on 16 vCPUs (AMD EPYC).", "RPBE points that relax a cluster, with the search for lower states, in the DFT code (87 atoms): 829 s on 16 vCPUs (AMD EPYC).", "PBEsol points that relax a cluster, with the search for lower states, in the DFT code (87 atoms): 517 s on 16 vCPUs (AMD EPYC).", "r²SCAN+rVV10 single points of a cluster lifted off its slab, with the search for lower states, in the DFT code (3 atoms): 493 s on 8 vCPUs (Intel Xeon)."]}